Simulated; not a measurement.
{"title": "A radical breaks one of a surface atom's bonds (the etchant: H; the surface: β-Si₃N₄(0001) with 6.0 F and 6.0 NH per nm²; the site: 1; the bond: to *NH (a back bond); the atom's end groups: F; the atom's bonds to the solid: 3; the atom that the radical attacks: its neighbour)", "sort": "a radical breaks one of a surface atom's bonds", "series": [{"series": "A radical breaks one of a surface atom's bonds (the surface: β-Si₃N₄(0001) with 6.0 F and 6.0 NH per nm²; the site: 1; the bond: to *NH (a back bond); the atom's end groups: F; the atom's bonds to the solid: 3; the atom that the radical attacks: its neighbour)", "what_changes": "the etchant", "here": "H"}, {"series": "A radical breaks one of a surface atom's bonds (the etchant: H; the surface: β-Si₃N₄(0001) with 6.0 F and 6.0 NH per nm²; the site: 1; the bond: to *NH (a back bond); the atom's end groups: F; the atom's bonds to the solid: 3)", "what_changes": "the atom that the radical attacks", "here": "its neighbour"}, {"series": "A radical breaks one of a surface atom's bonds (the etchant: H; the atom's end groups: F; the atom's bonds to the solid: 3; the atom that the radical attacks: its neighbour; the kind of bond: one to the solid)", "what_changes": "the surface and its site", "here": "β-Si₃N₄(0001) with 6.0 F and 6.0 NH per nm²; site 1; (*N)₂(*NH)SiF; bond to *NH (a back bond)"}, {"series": "A radical breaks one of a surface atom's bonds (the etchant: H; the surface: β-Si₃N₄(0001) with 6.0 F and 6.0 NH per nm²; the site: 1; the atom's end groups at first: F; the atom that the radical attacks: its neighbour; the kind of bond: one to the solid; the earlier steps' gas: HF)", "what_changes": "the number of earlier steps on that atom", "here": "0, (*N)₂(*NH)SiF, bond to *NH (a back bond)"}], "method": "The structures were to be converged with r²SCAN+rVV10 on a slab, in VASP 6.6.1, after any search for them with a learned potential.", "no_result": "The search hadn't ended after 357 DFT calculations. Nor did the potential find a product that holds together.", "run_times": ["search for the step's paths with the learned potential PET-MAD and D3(BJ) (142 atoms): 5,213 s on 16 vCPUs (AMD EPYC).", "starts for a second search with the learned potential PET-MAD and D3(BJ) (142 atoms): 396 s on 8 vCPUs (AMD EPYC).", "searches for saddles and their ends with a learned potential, and not DFT (142 atoms): 122 s on one shared H100.", "single points on a second search's paths with the learned potential PET-MAD and D3(BJ) (142 atoms): 52 s on 4 vCPUs (Intel Xeon).", "r²SCAN+rVV10 relaxation in VASP, with the learned potential PET-MAD choosing the steps (141 atoms): 564 s on 16 vCPUs (AMD EPYC).", "r²SCAN+rVV10 single point in VASP, after a rough start in RPBE, 3 runs (141 to 142 atoms): 278 to 464 s each on 32 vCPUs (AMD EPYC, Intel Xeon).", "r²SCAN+rVV10 relaxation of a molecule in VASP, with the learned potential PET-MAD choosing the steps (1 atoms): 103 s on 8 vCPUs (AMD EPYC).", "r²SCAN+rVV10 single point of a molecule in VASP, after a rough start in RPBE (1 atoms): 146 s on 8 vCPUs (AMD EPYC).", "r²SCAN+rVV10 search for saddles and their ends in VASP, with the learned potential PET-MAD choosing the steps (142 atoms): 86,417 s on 32 vCPUs (AMD EPYC).", "r²SCAN+rVV10 relaxation in VASP, with the learned potential PET-MAD choosing the steps, 2 runs (142 atoms): 1,101 to 1,132 s each on 32 vCPUs (AMD EPYC).", "search for the lowest product with the learned potential PET-MAD and D3(BJ) (142 atoms): 373 s on 16 vCPUs (AMD EPYC).", "search for open lines to the bond with the learned potential PET-MAD and D3(BJ) (142 atoms): 327 s on 16 vCPUs (Intel Xeon).", "r²SCAN+rVV10 search for a direct attack in VASP, with the learned potential PET-MAD choosing the steps, 5 runs (142 atoms): 4,499 to 10,091 s each on 32 vCPUs (AMD EPYC, Intel Xeon)."]}